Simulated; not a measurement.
{"formula": "KSnCl3", "space_group": "Pnma", "property": "Bader charges", "method": {"name": "r²SCAN+rVV10, with Bader's analysis of the density", "program": "our DFT code", "known_error": "In our tests on over 100 crystals, our DFT code's and VASP's mean charges of an element differed by 0.01 e in the median, and by about 0.3 e at most, in perchlorates, where our DFT code's match a calculation with all the electrons."}, "notes": ["Sites are numbered by element in the order of the structure's list, and are given only where an element's atoms differ by 0.05 e or more.", "A Bader charge is not an oxidation state: in a salt it's usually smaller, and in an alloy it also counts how the atoms share the space.", "Our own script averages the atoms' charges, and gives any maximum of the density on a bond between two like atoms of a non-metal or metalloid to those atoms.", "The values leave out spin–orbit coupling.", "The remaining notes are on the crystal's structure and ground state.", "The gap of a halide in r²SCAN+rVV10 is typically 25 to 35% too narrow, by our tests."], "caution": "The crystal's structure or ground state is in some doubt; see the notes after the results.", "structure": {"cell": {"a": 8.28, "b": 4.236, "c": 15.699}, "sites": [["K", "4c", 0.0882, 0.25, 0.1538], ["Sn", "4c", 0.3793, 0.25, 0.931], ["Cl", "4c", 0.1918, 0.25, 0.8067], ["Cl", "4c", 0.3172, 0.25, 0.5025], ["Cl", "4c", 0.4704, 0.25, 0.1539]], "relaxed_in": "r²SCAN+rVV10", "starting_structure": "a guess, made by putting other elements into a known structure and scaling its cell"}, "values": {"mean_charges_e": {"K": 0.87, "Sn": 1.28, "Cl": -0.72}, "charges_of_unlike_sites_e": {"Cl1": -0.69, "Cl2": -0.75, "Cl3": -0.72}, "mean_basin_volumes_Å3": {"K": 21.4, "Sn": 21.7, "Cl": 31.5}}, "ground_state": {"method": "r²SCAN+rVV10", "program": "our DFT code", "energy_above_hull_meV_per_atom": 2, "magnetic_order": "none"}, "notes_on_the_results": {"notes": ["The remaining notes are on the crystal's structure and ground state.", "The crystal's relaxation moved far from the starting structure."]}, "run_times": {"this_property": ["Our DFT code, r²SCAN+rVV10 single point with Bader charges (20 atoms, 80 k-points): 13 s on 16 vCPUs (Intel Xeon)."]}}